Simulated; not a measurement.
{"reaction": "Ta(C2H5)F4 + Zn(C2H5)2 → Ta(C2H5)2F3 + Zn(C2H5)F", "what": "Exchange of ligands in the gas: F on Ta changes places with C2H5 on the Zn of Zn(C2H5)2.", "about": "One reaction of two uncharged molecules in the gas. The first is a precursor for atomic layer or chemical vapour deposition, a fragment of one or the product of its earlier exchanges, and the other a co-reactant, etchant, by-product or radical that it may meet. Such reactions run where doses overlap, and are only analogues of those on a surface. The reaction was listed by rule, so the same pair may react faster in another way, and its molecules may never have been made. Each is taken as a monomer, though some, such as BH3 and many of Al's, dimerise. Formulas show which atoms are joined, and no multiple bonds.", "method": {"program": "PySCF 2.15.1, in Gaussian basis sets with density fitting. Elements beyond Kr have scalar-relativistic core potentials, and lighter ones no relativity.", "search": "The learned potential OrbMol-v2 searched each molecule's shapes, conformers and spins. It sought the path from random guesses with the bonds half made, and by drawing the free molecules together, and followed each saddle down on both sides. Isomers of one complex are taken to interconvert freely.", "structures": "The lowest few forms of each molecule and the lowest path's saddles were relaxed in ωB97X-D3(BJ), in def2-TZVP with def2-SVP on C and H. So were that path's intermediates, and the reactants' complex and the deepest one where the potential binds them by over 34 kJ/mol, in one whole spin. That functional also gave the harmonic vibrations (by finite differences), the dipoles, the Mayer bond orders and the Hirshfeld charges, whose free atoms are spherical, spin-restricted Hartree–Fock ones.", "energies": "Single points on those structures in def2-TZVPD, with no counterpoise correction. ωB97M-V is the main method, and each molecule has the spin that is lowest in it. Open shells are unrestricted, and so is a singlet saddle, pair's complex or molecule with a partly filled d shell, where ωB97X-D3(BJ) finds that lower. Those states were tested for stability only in that functional, from which the others start. The d⁰ molecules of Cr, Ru and Os were tested too, unless a doubt says otherwise, but are taken as open shells only where all four functionals prefer that by 8 kJ/mol or more, since exact exchange favours it. Other singlet molecules are restricted and untested. r²SCAN has no exact exchange, and usually puts barriers too low. Spin–orbit coupling is left out, but for the levels of free O, OH and halogen atoms, which are from separate first-order PBE0 runs in our DFT code.", "CCSD(T)": "On restricted Hartree–Fock orbitals with a frozen core, in def2-TZVPP, plus MP2's change on going to def2-QZVPP. It isn't extrapolated to a complete basis. Transition metals' outer s and p shells, and the d shells of Ga to Br and In to I, are correlated in these valence bases with no counterpoise correction, which overbinds their saddles and complexes (by up to 26 kJ/mol, or 39%, in a few tests in MP2).", "thermal_terms": "Ideal gases at 1 bar, of rigid rotors with unscaled harmonic vibrations, each in one conformer. The entropy of modes under about 100 cm⁻¹ is damped by Grimme's formula. All the methods share these terms.", "rates": "Transition-state theory from the free reactants over each saddle, with Eckart's tunnelling. That is in series with their meeting, as hard spheres 5 Å across, and with the products' parting, by detailed balance with such a meeting (or for a single product, with its falling apart at kT/h). They're forward rates, in the limit of high pressure, with any complex in a steady state. An error of 10 kJ/mol changes one eightfold at 300 °C. The shared entropies' error can be tenfold too, and isn't in the spread."}, "known_errors": ["Against measurements on small molecules, ωB97M-V missed three of our five marks. Its reaction enthalpies are off by 7 kJ/mol on average (8%) in 27 cases with no transition metal, which passed, and by 20 (24%) in 14 with one, which missed. Its 16 rates of abstraction are off threefold on average, which passed. Its 12 other rates are off twentyfold, and their changes between like cases by 106%, which missed. The worst are its only two of transition metals: Ti(NMe2)4 with NH3 is ten million times too slow, for no known reason, and Fe(CO)4 with H2, which changes spin, 20,000 times too fast. Its 20 activation energies are off by 7 kJ/mol (42%), which missed. In that order CCSD(T), which lacks that Ti case, is off by 6%, 16%, elevenfold, eightfold and 21%. Four more cases have no calculated rate. Nearly all the rates are of silanes and germanes, and none is of Mo, W, Ru, Rh or Ir, nor of an exchange between centres, a silylation, an addition to an oxo or a transfer of O.", "In 47 random cases with a rate, most of them small, a separate search from other random starts gave one over ten times higher in 1 (2%), by 300,000 times, and over ten times lower in 2.", "DFT refines only the potential's lowest saddle for a stage, unless that fails. "], "molecules": {"Ta(C2H5)F4": {"spin": "singlet", "reacting_bonds": ["Ta–F 1.86 Å, order 1.05"], "charges_e": ["Ta +0.92"], "dipole_D": 2.03, "symmetry_number": 1}, "Zn(C2H5)2": {"spin": "singlet", "reacting_bonds": ["Zn–C 1.96 Å, order 0.97"], "charges_e": ["Zn +0.48"], "dipole_D": 0.13, "symmetry_number": 2}, "Ta(C2H5)2F3": {"spin": "singlet", "reacting_bonds": ["Ta–C 2.13 Å, order 1.03"], "charges_e": ["Ta +0.82"], "dipole_D": 2.24, "symmetry_number": 1}, "Zn(C2H5)F": {"spin": "singlet", "reacting_bonds": ["Zn–F 1.76 Å, order 0.79"], "charges_e": ["Zn +0.56"], "dipole_D": 2.9, "symmetry_number": 1}}, "reaction_enthalpy_at_298_K_kJ_mol": {"ωB97M-V": 61.5, "PW6B95-D3(BJ)": 57.4, "PBE0-D3(BJ)": 58.6, "r²SCAN-D4": 61.4, "CCSD(T)": 65.4, "range": "8.0 kJ/mol, 13% of their mean size", "signs": "agree"}, "of_which_zero_point_kJ_mol": 0.5, "reaction_entropy_at_298_K_J_mol_K": -3.0, "ωB97M-V_reaction_free_energy_at_1_bar_kJ_mol": {"100 °C": 62.6, "200 °C": 62.7, "300 °C": 62.9, "400 °C": 63.0}, "paths": [{"whole_spin": "singlet", "tries": 124, "path": "The lowest found. A lower one may exist.", "stages": [{"no_saddle_in_DFT": "On the potential the free products can fall together into the reactants' complex with no barrier. ωB97X-D3(BJ) single points at 25 places on that approach, from +3 to -104 kJ/mol over those molecules in their lowest spins, rise by 6 kJ/mol, so there may be a barrier of up to about that, but a search from their top found no saddle of this reaction."}], "lowest_complexes_found": [{"what": "the reactants' complex", "enthalpy_over_the_free_reactants_at_298_K_kJ_mol": {"ωB97M-V": -32.3, "PW6B95-D3(BJ)": -30.6, "PBE0-D3(BJ)": -22.8, "r²SCAN-D4": -29.9, "range": "9.5 kJ/mol, 33% of their mean size", "signs": "agree"}, "entropy_at_298_K_J_mol_K": -181.0, "parting": ["Ta–F 1.91 Å, order 0.89", "Zn–C 2.02 Å, order 0.77"], "forming": ["Ta–C 2.72 Å, order 0.22", "Zn–F 2.45 Å, order 0.08"], "charge_on_the_first_reactants_atoms_e": -0.1}]}], "rates": {"no_saddle": "The methods enter only by the reaction's free energy, so their agreement says nothing of the rate's error.", "°C": [100, 200, 300, 400], "log10_rate_constant_cm3_per_molecule_and_s": {"ωB97M-V": [-18.4, -16.5, -15.3, -14.4], "PW6B95-D3(BJ)": [-17.8, -16.0, -14.9, -14.1], "PBE0-D3(BJ)": [-18.0, -16.2, -15.0, -14.2], "r²SCAN-D4": [-18.4, -16.5, -15.2, -14.4], "CCSD(T)": [-18.9, -16.9, -15.6, -14.7], "range": [1.1, 0.9, 0.7, 0.6]}, "ωB97M-V_log10_chance_per_collision": [-8.7, -6.9, -5.7, -4.9], "ωB97M-V_limited_at_300_°C_by": "the products' parting, so this is only a ceiling, and the need to line up can make the real rate far lower"}, "doubts": ["Some of these results are doubtful; see the notes after them."], "notes_on_the_results": {"doubts": ["A stage of the singlet path has no saddle in DFT, and its rate takes that stage to be no bottleneck."]}, "run_times": ["search over shapes, conformers and spins, with the learned potential OrbMol-v2, 4 runs (9 to 18 atoms): 17 to 44 s each on 4 vCPUs (AMD EPYC, Intel Xeon).", "ωB97X-D3(BJ) relaxations and vibrations, and single points in four functionals, in PySCF, 3 runs (12 to 18 atoms): 303 to 1,526 s each on 8 vCPUs (AMD EPYC).", "ωB97X-D3(BJ) relaxations and vibrations, and single points in four functionals, in PySCF (9 atoms): 162 s on 4 vCPUs (AMD EPYC).", "search for a reaction's path, with the learned potential OrbMol-v2 (27 atoms): 1,797 s on 16 vCPUs (AMD EPYC).", "ωB97X-D3(BJ) single points along a path, and a saddle search from its top, in PySCF (27 atoms): 16,459 s on 16 vCPUs (AMD EPYC).", "ωB97X-D3(BJ) relaxation of a complex, its vibrations, and single points in four functionals, in PySCF (27 atoms): 2,998 s on 16 vCPUs (AMD EPYC).", "CCSD(T) in a triple-zeta basis, and MP2 in that and a quadruple-zeta one, in PySCF, 2 runs (12 to 15 atoms): 1,568 to 2,071 s each on 16 vCPUs (AMD EPYC, Intel Xeon).", "CCSD(T) in a triple-zeta basis, and MP2 in that and a quadruple-zeta one, in PySCF (18 atoms): 4,764 s on 32 vCPUs (AMD EPYC).", "CCSD(T) in a triple-zeta basis, and MP2 in that and a quadruple-zeta one, in PySCF (9 atoms): 430 s on 8 vCPUs (AMD EPYC)."]}